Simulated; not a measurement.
{"title": "Ordered monolayers of R–SH (R = 1H,1H,2H,2H-perfluorohexyl) on bare Pt(111)", "method": "Plane-wave PAW DFT in VASP 6.6.1, at 0 K with no vibrations. rev-vdW-DF2 relaxed the structures, and r²SCAN+rVV10, optB88-vdW and BEEF-vdW are single points on those. The three vdW-DFs use VASP's recommended PAW datasets at 500 eV, and r²SCAN+rVV10 harder ones at 600 eV. The single points have real-space projectors, a dipole correction and on a metal a finer mesh of k-points than the relaxations. Smearing is Gaussian, of 0.15 eV on a metal and otherwise 0.03, and energies are extrapolated to none. At each density, rigid molecules with extended chains were packed from random starts, the learned potential PET-MAD-S with D3 relaxed and varied the best of those, and DFT relaxed the lowest few. The free molecule is the lowest of up to four conformers, with its chain extended.", "known_errors": "This kind of calculation missed our marks against measured monolayers, each of which was compared at its measured density, or else at the one with the lowest energy per molecule. For 33 layers the change of work function was off by 0.5 to 0.6 eV (69 to 87%, by the functional), mostly too negative, which is about as poor as guessing one value. Only 8 of those were measured from a clean face, and there rev-vdW-DF2 was off by 0.4 eV (56%). The tilts of 22 were off by 23° (109%), mostly too large. The thicknesses of 13 were off by 18%, and the densities of 18 by 19%, both mostly too small. The energies are unchecked. A second, harder search of 55 random layers found a packing over 0.1 eV lower for 3 of them, by up to 0.3 eV (16%). It moved their changes of work function, which depend strongly on the packing, by about 0.14 eV (12%) on average, and by up to 1.6 eV. Finer k-points moved 16 layers' energies by at most 0.02 eV (0.3% on average). The layer is a perfect crystal with at most three molecules in its cell, on a flat face. So small a cell can space the heads unevenly, which overstates a layer's crowding. A real layer has disordered chains, domains and pinholes, and may rebuild the face, as thiolates do on Cu, Ag and Au by binding adatoms. The search started from the stated form of the head, with acidic protons free to move, so another form may be lower. No barrier to forming the layer, or to its falling apart, was calculated. The energies leave out the entropy that a gas loses on binding, and any solvent, so they don't by themselves say which density forms. ", "face": {"name": "bare Pt(111)", "made": "The slab was cut from the bulk crystal, with 4 atomic layers. The lowest 2 are held at the bulk's places. It keeps the lattice constants of r²SCAN+rVV10, and was relaxed again in each layer's own cell."}, "molecule": {"formula": "C₆H₅F₉S", "smiles": "SCCC(F)(F)C(F)(F)C(F)(F)C(F)(F)F", "R": "1H,1H,2H,2H-perfluorohexyl"}, "equation": "R–SH → RS* + ½ H₂", "notation": "* marks what is on the face, and a negative energy is downhill from the clean face and the gas. A tilt is from the face's normal, and the thickness runs from the clean face's highest atom to each molecule's highest, both other than H, and is averaged over the cell's molecules. The change of work function is that of the vacuum level over the face, against that under the slab.", "layers": [{"molecules_per_nm²": 3.75, "area_per_molecule_Å²": 26.7, "molecules_in_the_cell": 1, "k_points": "9×9", "energy_of_the_equation_per_molecule_eV": {"rev-vdW-DF2": -1.99, "r²SCAN+rVV10": -2.33, "optB88-vdW": -2.21, "BEEF-vdW": -1.54}, "energy_per_area_in_rev-vdW-DF2_eV_per_nm²": -7.5, "change_of_work_function_eV": {"rev-vdW-DF2": -0.38, "r²SCAN+rVV10": -0.35, "optB88-vdW": -0.34, "BEEF-vdW": -0.21}, "work_function_of_the_clean_slab_eV": {"rev-vdW-DF2": 5.97, "r²SCAN+rVV10": 5.82, "optB88-vdW": 5.98, "BEEF-vdW": 5.91}, "tilt_of_each_tail_degrees": [37], "thickness_Å": 9.2, "gauche_bonds_within_the_cell's_tails": 0, "each_molecule's_bonds_to_the_face_Å": ["S–Pt 2.31, S–Pt 2.31, S–Pt 2.88"], "packings_relaxed_with_the_potential": 58, "DFT's_other_packings_above_it_eV_per_molecule": [0.03, 0.06]}, {"molecules_per_nm²": 3.0, "area_per_molecule_Å²": 33.4, "molecules_in_the_cell": 1, "k_points": "6×9", "energy_of_the_equation_per_molecule_eV": {"rev-vdW-DF2": -2.02, "r²SCAN+rVV10": -2.35, "optB88-vdW": -2.22, "BEEF-vdW": -1.54}, "energy_per_area_in_rev-vdW-DF2_eV_per_nm²": -6.0, "change_of_work_function_eV": {"rev-vdW-DF2": -0.92, "r²SCAN+rVV10": -0.89, "optB88-vdW": -0.89, "BEEF-vdW": -0.77}, "work_function_of_the_clean_slab_eV": {"rev-vdW-DF2": 5.98, "r²SCAN+rVV10": 5.84, "optB88-vdW": 6.0, "BEEF-vdW": 5.92}, "tilt_of_each_tail_degrees": [53], "thickness_Å": 7.9, "gauche_bonds_within_the_cell's_tails": 0, "each_molecule's_bonds_to_the_face_Å": ["S–Pt 2.31, S–Pt 2.31"], "packings_relaxed_with_the_potential": 55, "DFT's_other_packings_above_it_eV_per_molecule": [0.14, 0.25]}, {"molecules_per_nm²": 2.5, "area_per_molecule_Å²": 40.0, "molecules_in_the_cell": 1, "k_points": "6×8", "energy_of_the_equation_per_molecule_eV": {"rev-vdW-DF2": -2.11, "r²SCAN+rVV10": -2.41, "optB88-vdW": -2.31, "BEEF-vdW": -1.62}, "energy_per_area_in_rev-vdW-DF2_eV_per_nm²": -5.3, "change_of_work_function_eV": {"rev-vdW-DF2": -0.75, "r²SCAN+rVV10": -0.72, "optB88-vdW": -0.72, "BEEF-vdW": -0.62}, "work_function_of_the_clean_slab_eV": {"rev-vdW-DF2": 5.99, "r²SCAN+rVV10": 5.84, "optB88-vdW": 6.0, "BEEF-vdW": 5.92}, "tilt_of_each_tail_degrees": [63], "thickness_Å": 7.0, "gauche_bonds_within_the_cell's_tails": 0, "each_molecule's_bonds_to_the_face_Å": ["S–Pt 2.31, S–Pt 2.32"], "packings_relaxed_with_the_potential": 66, "DFT's_other_packings_above_it_eV_per_molecule": [0.01, 0.08]}], "between_the_densities": {"molecules_per_nm²_with_the_lowest_energy_per_molecule": {"rev-vdW-DF2": 2.5, "r²SCAN+rVV10": 2.5, "optB88-vdW": 2.5, "BEEF-vdW": 2.5}, "one_density_is_within_0.05_eV_of_the_lowest_in_every_method": true, "energy_of_each_added_molecule_eV": {"from 2.50 to 3.00 per nm²": {"rev-vdW-DF2": -1.6, "r²SCAN+rVV10": -2.1, "optB88-vdW": -1.8, "BEEF-vdW": -1.1}, "from 3.00 to 3.75 per nm²": {"rev-vdW-DF2": -1.9, "r²SCAN+rVV10": -2.2, "optB88-vdW": -2.1, "BEEF-vdW": -1.5}}, "note": "An added molecule's energy is a small difference between two layers, which magnifies their errors several times."}, "structure_of_one_layer": {"molecules_per_nm²": 3.0, "cell_Å": [[-6.939, 2.404, 0.0], [0.0, -4.807, 0.0], [0.0, 0.0, 36.0]], "atoms_Å": ["Pt -1.39 -0.80 1.00 held", "Pt 0.00 -1.60 3.27 held", "Pt -5.57 -0.00 5.53", "Pt -4.23 -0.83 7.83", "Pt -2.78 -3.21 1.00 held", "Pt -1.39 -4.01 3.27 held", "Pt -0.03 0.04 5.60", "Pt -5.56 1.60 7.78", "Pt -5.55 1.60 1.00 held", "Pt -4.16 0.80 3.27 held", "Pt -2.76 -0.03 5.57", "Pt -1.49 -0.82 7.99", "Pt 0.00 -3.21 1.00 held", "Pt -5.55 -1.60 3.27 held", "Pt -4.17 -2.42 5.50", "Pt -2.87 -3.25 7.81", "Pt -4.16 -0.80 1.00 held", "Pt -2.78 -1.60 3.27 held", "Pt -1.39 -2.39 5.56", "Pt -0.04 -3.25 7.98", "S -0.88 -2.12 9.80", "C 0.39 -1.22 10.79", "C 1.37 -2.17 11.48", "C 2.45 -1.34 12.15", "F 1.88 -0.35 12.93", "F 3.21 -0.70 11.19", "C 3.42 -2.15 13.06", "F 2.67 -2.71 14.06", "F 3.98 -3.14 12.30", "C 4.58 -1.36 13.73", "F 4.07 -0.33 14.47", "F 5.40 -0.86 12.75", "C 5.52 -2.17 14.69", "F 6.49 -1.33 15.13", "F 4.85 -2.64 15.75", "F 6.11 -3.19 14.04", "H 0.92 -0.51 10.12", "H -0.21 -0.65 11.52", "H 1.87 -2.83 10.73", "H 0.87 -2.80 12.23"]}, "run_times": ["rev-vdW-DF2 relaxation of a molecule in VASP, with the learned potential PET-MAD-S choosing the steps (21 atoms): 427 s on 32 vCPUs (AMD EPYC).", "single points of a molecule in VASP, in rev-vdW-DF2, optB88-vdW, BEEF-vdW (21 atoms): 1,040 s on 32 vCPUs (AMD EPYC).", "single points of a molecule in VASP, in r²SCAN+rVV10 (21 atoms): 209 s on 32 vCPUs (AMD EPYC).", "rev-vdW-DF2 relaxation of a molecule in VASP, with the learned potential PET-MAD-S choosing the steps (2 atoms): 160 s on 8 vCPUs (AMD EPYC).", "single points of a molecule in VASP, in rev-vdW-DF2, optB88-vdW, BEEF-vdW (2 atoms): 206 s on 8 vCPUs (AMD EPYC).", "single points of a molecule in VASP, in r²SCAN+rVV10 (2 atoms): 183 s on 8 vCPUs (AMD EPYC).", "search over packings with the learned potential PET-MAD-S and D3, 3 runs (36 to 44 atoms): 114 to 192 s each on 16 vCPUs (AMD EPYC, Intel Xeon).", "rev-vdW-DF2 relaxation in VASP, with the learned potential PET-MAD-S choosing the steps, 17 runs (16 to 44 atoms): 585 to 2,367 s each on 16 vCPUs (AMD EPYC, Intel Xeon).", "single points in VASP, in rev-vdW-DF2, optB88-vdW, BEEF-vdW, 10 runs (16 to 44 atoms): 1,462 to 4,978 s each on 16 vCPUs (AMD EPYC, Intel Xeon).", "single points in VASP, in r²SCAN+rVV10, 6 runs (16 to 44 atoms): 1,807 to 5,936 s each on 32 vCPUs (AMD EPYC, Intel Xeon).", "single points in VASP, in rev-vdW-DF2, with spin, 3 runs (36 to 44 atoms): 898 to 2,023 s each on 16 vCPUs (AMD EPYC, Intel Xeon)."]}